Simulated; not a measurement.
{"formula": "Hf5Sn3S", "space_group": "P6_3/mcm", "property": "orbital make-up of the electronic states", "method": {"name": "r²SCAN, with Löwdin's projections of the states", "program": "our DFT code", "known_error": "In our tests on 61 crystals, our DFT code and VASP agreed within 0.05 eV on a centre and 1 point on a share nine times in ten, but another choice of orbitals often changes a share by 10 to 60% of itself, and typically moves a centre by 0.1 eV, or by 0.3 for an early metal's d and 0.7 for a metal's p."}, "notes": ["Our DFT code projects the states on free atoms' orbitals, made orthogonal by Löwdin's method, and our own script averages over energy, so counts and shares are approximate.", "A shell's centre is the mean energy of the middle 80% of its filled states, over all its element's atoms, and its marks are the means around their 10% and 90% points. Its count includes its share of the bonds, so a formally empty shell has one too.", "Energies are from the Fermi level, and states are counted down to −17 eV. A shell may have gaps between its marks, so its centre is a mean and needn't be a level. Weight in a distant band can pull a mark far out, and the centre too.", "Densities of states are of both spins, and are converged to about 5%, except beside narrow peaks and in dips. Those at the Fermi level are averaged over about 0.1 eV, so beside a steep edge they take in its tail.", "The rest of the states lies in shells that aren't named, such as most elements' outer s, or in no orbital, as between the atoms. Most metals' empty p shells aren't projected on, so their neighbours' counts and shares take in part of that weight.", "These states are calculated without spin–orbit coupling, which would split Hf 5d and Sn 5p."], "structure": {"cell": {"a": 8.451, "c": 5.908}, "sites": [["Hf", "4d", "1/3", "2/3", 0], ["Hf", "6g", 0.2551, 0, 0.25], ["Sn", "6g", 0.6017, 0, 0.25], ["S", "2b", 0, 0, 0]], "relaxed_in": "r²SCAN", "starting_structure": "a guess, made by putting other elements into another crystal's structure, and relaxing or resizing it with learned potentials"}, "values": {"filled_shells": {"Hf 5d": {"electrons_per_atom": 3.2, "centre_eV": -2.59, "lower_mark_eV": -7.3, "upper_mark_eV": -0.5}, "Sn 5s": {"electrons_per_atom": 1.2, "centre_eV": -8.45, "lower_mark_eV": -9.9, "upper_mark_eV": -5.2}, "Sn 5p": {"electrons_per_atom": 3.0, "centre_eV": -3.3, "lower_mark_eV": -6.2, "upper_mark_eV": -1.6}, "S 3p": {"electrons_per_atom": 4.5, "centre_eV": -6.06, "lower_mark_eV": -8.0, "upper_mark_eV": -3.1}}, "states_at_the_fermi_level_per_eV_per_atom": 0.38, "mean_states_per_eV_per_atom_in_ranges_from_the_fermi_level": {"−1.5 to 0 eV": 0.49, "−0.3 to 0 eV": 0.3, "0 to 0.3 eV": 0.41, "0 to 1.5 eV": 0.5}, "shares_at_the_fermi_level_percent": {"Hf 5d": 86, "Sn 5p": 6, "S 3p": 2, "the rest": 6}, "states_at_the_fermi_level_per_eV_per_atom_of_its_element": {"Hf 5d": 0.59, "Sn 5s": 0.004, "Sn 5p": 0.069, "S 3p": 0.055}}, "ground_state": {"method": "r²SCAN", "program": "our DFT code", "energy_above_hull_meV_per_atom": 0, "magnetic_order": "none"}, "notes_on_the_results": {"notes": ["Within 1.5 eV of the Fermi level the density of states, per eV and atom and averaged over about 0.1 eV, is highest (0.79) at the upper end of that range. Within 1.5 eV of the Fermi level it is lowest (0.26) at −0.20 eV."]}, "run_times": {"this_property": ["Our DFT code, r²SCAN single point with density of states (18 atoms, 150 k-points, 891-point k-mesh for the density of states): 69 s on 16 vCPUs (Intel Xeon)."]}}